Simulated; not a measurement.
{"formula": "As2Te2O9", "space_group": "Cc", "property": "Raman spectrum", "method": {"name": "harmonic modes at Γ, from force constants, Born charges and Raman tensors by perturbation theory in r²SCAN, with Placzek's formula for a powder's areas at 532 nm and 300 K, off resonance", "program": "The DFT code, with our own scripts for the modes, their symmetries and their areas", "known_error": "In our tests on 40 insulators, half of 110 measured Raman lines were met within 1.4%, and nine in ten within 7%; the line of largest area was the one that is measured strongest in 8 of 10 crystals (whose spectra we took from memory), and no efficiency was set against a measured one."}, "notes": ["Strongest means of largest area. Widths aren't calculated, and a narrow line may stand taller.", "Only a few kinds of bond are examined in naming a mode's motion, so it may also stretch others.", "Polar modes are given at their transverse frequencies, with only the Raman area that is scattered within about 15 cm⁻¹ of those. Their longitudinal and oblique waves scatter at other frequencies, and are left out of the lines, the total and the shares.", "Stability away from Γ wasn't calculated.", "The values leave out spin–orbit coupling.", "The remaining notes are on the crystal's structure and ground state.", "The gap in r²SCAN is typically 20 to 30% too narrow, by our tests."], "caution": "Some of these results are doubtful; see the notes after them.", "structure": {"cell": {"a": 5.562, "b": 14.016, "c": 9.927, "beta": 104.42}, "sites": [["As", "4a", 0, 0.0935, 0], ["As", "4a", 0.0626, 0.1878, 0.586], ["Te", "4a", 0.0276, 0.4645, 0.0559], ["Te", "4a", 0.2635, 0.2079, 0.2923], ["O", "4a", 0.0128, 0.1951, 0.4107], ["O", "4a", 0.0156, 0.2067, 0.9474], ["O", "4a", 0.0345, 0.294, 0.6602], ["O", "4a", 0.0881, 0.0924, 0.1769], ["O", "4a", 0.1932, 0.02, 0.9412], ["O", "4a", 0.2073, 0.4481, 0.4397], ["O", "4a", 0.3555, 0.1456, 0.6459], ["O", "4a", 0.3607, 0.3893, 0.1312], ["O", "4a", 0.483, 0.1121, 0.391]], "relaxed_in": "r²SCAN", "starting_structure": "a guess, made by putting other elements into another crystal's structure, and relaxing or resizing it with learned potentials"}, "values": {"lines_allowed_by_symmetry": 75, "strongest_line_cm-1": 428, "strongest_line_percent_of_area": 12, "strongest_line_efficiency_1e-9_per_cm_per_sr": 140, "total_efficiency_1e-9_per_cm_per_sr": 1200, "lines": [{"frequency_cm-1": 52, "symmetry": "A″", "area_percent_of_strongest": 4, "kinetic_energy_and_motion": "Te 40%, As 34%, O 26%"}, {"frequency_cm-1": 58, "symmetry": "A′", "area_percent_of_strongest": 11, "kinetic_energy_and_motion": "O 37%, Te 37%, As 26%"}, {"frequency_cm-1": 70, "symmetry": "A″", "area_percent_of_strongest": 14, "kinetic_energy_and_motion": "O 57%, Te 38%"}, {"frequency_cm-1": 76, "symmetry": "A′", "area_percent_of_strongest": 20, "kinetic_energy_and_motion": "Te 55%, O 39%"}, {"frequency_cm-1": 92, "symmetry": "A″", "area_percent_of_strongest": "<1", "kinetic_energy_and_motion": "Te 47%, O 38%, As 15%"}, {"frequency_cm-1": 93, "symmetry": "A″", "area_percent_of_strongest": 2, "kinetic_energy_and_motion": "O 51%, As 25%, Te 25%"}, {"frequency_cm-1": 94, "symmetry": "A′", "area_percent_of_strongest": 17, "kinetic_energy_and_motion": "Te 65%, O 23%"}, {"frequency_cm-1": 102, "symmetry": "A′", "area_percent_of_strongest": 12, "kinetic_energy_and_motion": "O 52%, As 43%; shifts AsO₄ groups"}, {"frequency_cm-1": 109, "symmetry": "A″", "area_percent_of_strongest": 1, "kinetic_energy_and_motion": "Te 60%, O 26%"}, {"frequency_cm-1": 118, "symmetry": "A′", "area_percent_of_strongest": 34, "kinetic_energy_and_motion": "O 62%, Te 21%, As 17%"}, {"frequency_cm-1": 132, "symmetry": "A″", "area_percent_of_strongest": 2, "kinetic_energy_and_motion": "O 54%, Te 23%, As 22%"}, {"frequency_cm-1": 134, "symmetry": "A′", "area_percent_of_strongest": 8, "kinetic_energy_and_motion": "O 60%, As 27%"}, {"frequency_cm-1": 138, "symmetry": "A″", "area_percent_of_strongest": 6, "kinetic_energy_and_motion": "O 62%, As 36%; shifts AsO₄ groups"}, {"frequency_cm-1": 151, "symmetry": "A″", "area_percent_of_strongest": 4, "kinetic_energy_and_motion": "O 63%, As 32%"}, {"frequency_cm-1": 151, "symmetry": "A′", "area_percent_of_strongest": 6, "kinetic_energy_and_motion": "O 52%, As 43%; shifts AsO₄ groups"}, {"frequency_cm-1": 160, "symmetry": "A′", "area_percent_of_strongest": 4, "kinetic_energy_and_motion": "O 45%, Te 41%"}, {"frequency_cm-1": 169, "symmetry": "A″", "area_percent_of_strongest": 13, "kinetic_energy_and_motion": "O 57%, Te 31%"}, {"frequency_cm-1": 171, "symmetry": "A′", "area_percent_of_strongest": 7, "kinetic_energy_and_motion": "Te 44%, O 41%, As 15%"}, {"frequency_cm-1": 174, "symmetry": "A″", "area_percent_of_strongest": 6, "kinetic_energy_and_motion": "O 65%, Te 24%"}, {"frequency_cm-1": 178, "symmetry": "A′", "area_percent_of_strongest": 3, "kinetic_energy_and_motion": "O 76%, Te 20%; turns AsO₄ groups"}, {"frequency_cm-1": 187, "symmetry": "A″", "area_percent_of_strongest": 2, "kinetic_energy_and_motion": "Te 43%, O 40%, As 17%"}, {"frequency_cm-1": 189, "symmetry": "A′", "area_percent_of_strongest": 4, "kinetic_energy_and_motion": "O 54%, Te 31%"}, {"frequency_cm-1": 198, "symmetry": "A″", "area_percent_of_strongest": 3, "kinetic_energy_and_motion": "O 46%, Te 38%, As 16%"}, {"frequency_cm-1": 206, "symmetry": "A″", "area_percent_of_strongest": 1, "kinetic_energy_and_motion": "O 84%; turns AsO₄ groups"}, {"frequency_cm-1": 211, "symmetry": "A′", "area_percent_of_strongest": 10, "kinetic_energy_and_motion": "O 57%, Te 29%"}, {"frequency_cm-1": 215, "symmetry": "A′", "area_percent_of_strongest": 7, "kinetic_energy_and_motion": "O 53%, Te 34%"}, {"frequency_cm-1": 215, "symmetry": "A″", "area_percent_of_strongest": 6, "kinetic_energy_and_motion": "O 55%, Te 23%, As 22%"}, {"frequency_cm-1": 230, "symmetry": "A′", "area_percent_of_strongest": 14, "kinetic_energy_and_motion": "O 66%, Te 20%"}, {"frequency_cm-1": 236, "symmetry": "A″", "area_percent_of_strongest": 2, "kinetic_energy_and_motion": "O 37%, As 36%, Te 27%"}, {"frequency_cm-1": 257, "symmetry": "A′", "area_percent_of_strongest": 16, "kinetic_energy_and_motion": "O 76%, Te 23%"}, {"frequency_cm-1": 271, "symmetry": "A′", "area_percent_of_strongest": 17, "kinetic_energy_and_motion": "O 89%; bends AsO₄ groups"}, {"frequency_cm-1": 272, "symmetry": "A″", "area_percent_of_strongest": 3, "kinetic_energy_and_motion": "O 66%, Te 23%"}, {"frequency_cm-1": 283, "symmetry": "A″", "area_percent_of_strongest": 2, "kinetic_energy_and_motion": "O 79%; bends AsO₄ groups"}, {"frequency_cm-1": 298, "symmetry": "A′", "area_percent_of_strongest": 3, "kinetic_energy_and_motion": "O 88%"}, {"frequency_cm-1": 306, "symmetry": "A″", "area_percent_of_strongest": 2, "kinetic_energy_and_motion": "O 90%"}, {"frequency_cm-1": 310, "symmetry": "A′", "area_percent_of_strongest": 22, "kinetic_energy_and_motion": "O 72%, As 21%; bends AsO₄ groups"}, {"frequency_cm-1": 318, "symmetry": "A″", "area_percent_of_strongest": 7, "kinetic_energy_and_motion": "O 80%, As 15%; bends AsO₄ groups"}, {"frequency_cm-1": 324, "symmetry": "A″", "area_percent_of_strongest": 2, "kinetic_energy_and_motion": "O 66%, As 24%"}, {"frequency_cm-1": 324, "symmetry": "A′", "area_percent_of_strongest": 7, "kinetic_energy_and_motion": "O 81%, As 16%; bends AsO₄ groups"}, {"frequency_cm-1": 335, "symmetry": "A″", "area_percent_of_strongest": 4, "kinetic_energy_and_motion": "O 83%"}, {"frequency_cm-1": 338, "symmetry": "A′", "area_percent_of_strongest": 7, "kinetic_energy_and_motion": "O 83%"}, {"frequency_cm-1": 352, "symmetry": "A′", "area_percent_of_strongest": 31, "kinetic_energy_and_motion": "O 86%; turns AsO₄ groups"}, {"frequency_cm-1": 354, "symmetry": "A″", "area_percent_of_strongest": 14, "kinetic_energy_and_motion": "O 76%"}, {"frequency_cm-1": 381, "symmetry": "A′", "area_percent_of_strongest": 5, "kinetic_energy_and_motion": "O 73%; bends AsO₄ groups"}, {"frequency_cm-1": 384, "symmetry": "A″", "area_percent_of_strongest": 6, "kinetic_energy_and_motion": "O 85%; bends AsO₄ groups"}, {"frequency_cm-1": 404, "symmetry": "A′", "area_percent_of_strongest": 14, "kinetic_energy_and_motion": "O 84%; bends AsO₄ groups"}, {"frequency_cm-1": 405, "symmetry": "A″", "area_percent_of_strongest": 9, "kinetic_energy_and_motion": "O 83%"}, {"frequency_cm-1": 414, "symmetry": "A′", "area_percent_of_strongest": 7, "kinetic_energy_and_motion": "O 81%, As 17%; bends AsO₄ groups"}, {"frequency_cm-1": 428, "symmetry": "A′", "area_percent_of_strongest": 100, "kinetic_energy_and_motion": "O 83%; bends AsO₄ groups"}, {"frequency_cm-1": 431, "symmetry": "A″", "area_percent_of_strongest": 4, "kinetic_energy_and_motion": "O 89%; bends AsO₄ groups"}, {"frequency_cm-1": 439, "symmetry": "A″", "area_percent_of_strongest": 6, "kinetic_energy_and_motion": "O 85%; bends AsO₄ groups"}, {"frequency_cm-1": 440, "symmetry": "A′", "area_percent_of_strongest": 10, "kinetic_energy_and_motion": "O 87%; bends AsO₄ groups"}, {"frequency_cm-1": 459, "symmetry": "A″", "area_percent_of_strongest": 6, "kinetic_energy_and_motion": "O 80%, As 16%; bends AsO₄ groups"}, {"frequency_cm-1": 461, "symmetry": "A′", "area_percent_of_strongest": 56, "kinetic_energy_and_motion": "O 84%; bends AsO₄ groups"}, {"frequency_cm-1": 475, "symmetry": "A″", "area_percent_of_strongest": 4, "kinetic_energy_and_motion": "O 88%; bends AsO₄ groups"}, {"frequency_cm-1": 490, "symmetry": "A′", "area_percent_of_strongest": 5, "kinetic_energy_and_motion": "O 85%; bends AsO₄ groups"}, {"frequency_cm-1": 496, "symmetry": "A″", "area_percent_of_strongest": 3, "kinetic_energy_and_motion": "O 83%; bends AsO₄ groups"}, {"frequency_cm-1": 714, "symmetry": "A′", "area_percent_of_strongest": 7, "kinetic_energy_and_motion": "O 90%; stretches Te–O"}, {"frequency_cm-1": 723, "symmetry": "A″", "area_percent_of_strongest": 3, "kinetic_energy_and_motion": "O 90%; stretches Te–O"}, {"frequency_cm-1": 733, "symmetry": "A′", "area_percent_of_strongest": 3, "kinetic_energy_and_motion": "O 80%, As 20%; stretches As–O antisymmetrically"}, {"frequency_cm-1": 735, "symmetry": "A″", "area_percent_of_strongest": 4, "kinetic_energy_and_motion": "O 80%, As 20%; stretches As–O antisymmetrically"}, {"frequency_cm-1": 750, "symmetry": "A′", "area_percent_of_strongest": 5, "kinetic_energy_and_motion": "O 82%, As 18%; stretches As–O antisymmetrically"}, {"frequency_cm-1": 756, "symmetry": "A″", "area_percent_of_strongest": 7, "kinetic_energy_and_motion": "O 80%, As 19%; stretches As–O antisymmetrically"}, {"frequency_cm-1": 767, "symmetry": "A′", "area_percent_of_strongest": 13, "kinetic_energy_and_motion": "O 79%, As 20%; stretches As–O antisymmetrically"}, {"frequency_cm-1": 770, "symmetry": "A′", "area_percent_of_strongest": 6, "kinetic_energy_and_motion": "O 82%, As 17%; stretches As–O antisymmetrically"}, {"frequency_cm-1": 783, "symmetry": "A″", "area_percent_of_strongest": 23, "kinetic_energy_and_motion": "O 82%, As 18%; stretches As–O antisymmetrically"}, {"frequency_cm-1": 787, "symmetry": "A′", "area_percent_of_strongest": 4, "kinetic_energy_and_motion": "O 82%, As 18%; stretches As–O antisymmetrically"}, {"frequency_cm-1": 792, "symmetry": "A″", "area_percent_of_strongest": 5, "kinetic_energy_and_motion": "O 84%, As 15%; stretches As–O antisymmetrically"}, {"frequency_cm-1": 807, "symmetry": "A″", "area_percent_of_strongest": 2, "kinetic_energy_and_motion": "O 90%; stretches As–O"}, {"frequency_cm-1": 824, "symmetry": "A′", "area_percent_of_strongest": 48, "kinetic_energy_and_motion": "O 98%; stretches As–O symmetrically"}, {"frequency_cm-1": 826, "symmetry": "A″", "area_percent_of_strongest": 11, "kinetic_energy_and_motion": "O 95%; stretches As–O"}, {"frequency_cm-1": 844, "symmetry": "A′", "area_percent_of_strongest": 83, "kinetic_energy_and_motion": "O 99%; stretches As–O symmetrically"}, {"frequency_cm-1": 854, "symmetry": "A″", "area_percent_of_strongest": 8, "kinetic_energy_and_motion": "O 93%; stretches As–O"}, {"frequency_cm-1": 883, "symmetry": "A′", "area_percent_of_strongest": 4, "kinetic_energy_and_motion": "O 86%; stretches As–O antisymmetrically"}, {"frequency_cm-1": 899, "symmetry": "A″", "area_percent_of_strongest": 2, "kinetic_energy_and_motion": "O 85%; stretches As–O antisymmetrically"}], "optical_modes_by_where_symmetry_allows_them": {"Raman and infrared": "37A′ + 38A″"}, "mean_electronic_permittivity": 3.96}, "ground_state": {"method": "r²SCAN", "program": "dft", "energy_above_hull_meV_per_atom": 9, "magnetic_order": "none"}, "notes_on_the_results": {"notes": ["The line at 844 cm⁻¹ is 83% as strong as the strongest, so a small error could make them change places.", "In the vibration at 428 cm⁻¹, with the largest move of an atom taken as 0.1 Å, the first-order changes of length include −0.04 to +0.07 Å for Te–O (1.91 to 2.23 Å long, and changing most at 2.13).", "For the three strongest lines, the sites with at least 15% of the kinetic energy are: O7 (26%) and O9 (23%) in the A′ line at 428 cm⁻¹; O2 (33%), O5 (19%), O6 (17%) and O4 (16%) in the A′ line at 844 cm⁻¹; O1 (40%) in the A′ line at 461 cm⁻¹. An element's sites are numbered in the structure's order."]}, "run_times": {"this_property": ["r²SCAN DFPT Γ-point phonons, permittivity and Born charges with their ground state (26 atoms, 30 k-points, further k-points of its own for the field's response): 1.7 min on 16 vCPUs (Intel Xeon).", "r²SCAN DFPT Raman tensors and χ⁽²⁾ with their ground state (26 atoms, 18 k-points, 32-point k-mesh for the density and further k-points of its own for the field's response): 6.2 min on 16 vCPUs (Intel Xeon).", "Together these used 2.1 vCPU-hours."]}}